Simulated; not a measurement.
{"formula": "Ca3Pd7Al2", "space_group": "R-3m", "property": "plasma frequency and Fermi velocity", "method": {"name": "r²SCAN", "program": "The DFT code and BoltzTraP2 26.3.1", "known_error": "In our tests on 28 metals, its plasma frequencies missed the measured ones by 13% in the median and were mostly too high, most of all in the magnets Fe and FeSn, at 1.7 and 2.6 times the measured."}, "notes": ["BoltzTraP2 interpolated the bands from 2128 irreducible k-points. The sums over the Fermi surface are at 300 K, without spin–orbit coupling. The plasma frequency is Drude's, unscreened. All electrons are taken to have one mean free path λ, which isn't calculated. Correlations that make electrons heavier are left out."], "values": {"plasma_frequency_eV": 3.47, "rms_fermi_velocity_1e5_m_per_s": 4.96, "resistivity_times_mean_free_path_1e-16_ohm_m2": 22.1, "lowest_plasma_frequency_eV": 3.06, "highest_plasma_frequency_eV": 4.17, "resistivity_times_mean_free_path_along_best_axis_1e-16_ohm_m2": 16.7, "resistivity_times_mean_free_path_along_worst_axis_1e-16_ohm_m2": 26.4}, "structure": {"cell": {"a": 5.557, "c": 24.74}, "sites": [["Ca", "3a", 0, 0, 0], ["Ca", "6c", 0, 0, 0.1403], ["Pd", "3b", 0, 0, 0.5], ["Pd", "18h", 0.1665, 0.8335, 0.2563], ["Al", "6c", 0, 0, 0.3332]], "relaxed_in": "r²SCAN", "starting_structure": "a guess, made by putting other elements into another crystal's structure, and relaxing or resizing it with learned potentials"}, "ground_state": {"method": "r²SCAN", "program": "dft", "energy_above_hull_meV_per_atom": 0, "magnetic_order": "none"}, "notes_on_the_results": {"notes": ["The plasma frequency is 3.06 eV in the ab plane and 4.17 along c, with a root mean square of 3.47. On their own k-mesh, these sums have 0.34 states per eV and atom at the Fermi level.", "The resistivity times λ is 26.4 × 10⁻¹⁶ Ω m² in the ab plane and 16.7 along c, with a harmonic mean of 22.1."]}, "run_times": {"this_property": ["r²SCAN single point with band energies (12 atoms, 196 k-points, bands at 48 k-points): 20 s on 4 vCPUs (AMD EPYC).", "r²SCAN single point with band energies, 10 runs (12 atoms, 196 k-points): from 11 s (bands at 132 k-points) to 26 s (bands at 320 k-points) on 16 vCPUs (AMD EPYC), summing to 3.5 min.", "BoltzTraP2, band interpolation and Boltzmann transport, 5 runs (12 atoms, 6 bands): from 4 s (48 irreducible k-points) to 41 s (2,128 irreducible k-points) on 4 vCPUs (AMD EPYC), summing to 67 s.", "Together these used 62 vCPU-minutes."]}}